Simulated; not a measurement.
{"series": "On bare monoclinic ZrO₂(-111), M(CH₃)₃ converts the oxide: one Zr atom leaves with CH₃ ligands, and the rest of the reagent stays", "what_changes": "the central atom M", "about": "These values are gathered from the members' own records, and the series may have further members that aren't given here. A pair of members is compared in the methods that have both. The methods disagree on it if two put it in opposite orders, each by more than any stated margin, and it's otherwise too close to tell if one is within that margin. Signs are counted likewise. A percentage is null where the mean size is within the margin. Agreement between methods doesn't show that they're right.", "quantities": [{"quantity": "the energy of the conversion, in eV", "methods_and_checks": ["A model of a step in thermal atomic layer etching. Materials and reagents are varied systematically, so this pair needn't be a known or workable etch. Each value is the energy of its equation's right side less the left, so a large positive one is a very unfavourable step. What isn't in square brackets is a gas. Each gas is the one written molecule, though some would condense or form dimers, as those of Al and Ga do strongly. A conversion counts from the free reagent and the bare surface, so it includes the binding of all that stays. The merely adsorbed reagent may lie far lower, so a negative value doesn't show that the oxide is etched. Plane-wave PAW DFT, with no zero-point terms. Learned potentials proposed the structures, r²SCAN+rVV10 converged them, and any other method is a single point on those. RPBE has no dispersion term, so can put a state that dispersion binds, as it does a large adsorbed molecule, far too high. This sort of step hasn't been checked against measurements on surfaces. With two or more ligands on the atom, one search alone can miss a far lower form. "], "members": [{"member": "B", "note": "[surface] + 2 B(CH₃)₃ → [converted surface, 2 CH₃] + Zr(CH₃)₄. In the converted surface, 1 of the surface's own O has changed site. That state's energy includes this, on which the methods can differ much.", "r²SCAN+rVV10": 3.59, "HSE06-D3(BJ)": 3.54, "rev-vdW-DF2": 3.78, "RPBE": 4.45, "ωB97M-V": 3.48}, {"member": "Ga", "note": "[surface] + 2 Ga(CH₃)₃ → [converted surface, 2 CH₃] + Zr(CH₃)₄.", "r²SCAN+rVV10": 3.16, "HSE06-D3(BJ)": 3.25, "rev-vdW-DF2": 3.51, "RPBE": 4.14, "ωB97M-V": 3.39}, {"member": "In", "note": "[surface] + 2 In(CH₃)₃ → [converted surface, 2 CH₃] + Zr(CH₃)₄. By a learned potential, the surface with 2 In in place of its Zr atom, and 2 CH₃ adsorbed is metastable by about 0.5 eV.", "r²SCAN+rVV10": 2.56, "HSE06-D3(BJ)": 2.77, "rev-vdW-DF2": 3.1, "RPBE": 3.88, "ωB97M-V": 2.9}], "agreement": {"margin": 0.03, "all methods but RPBE": {"on_each_member's_sign": {"agree": 3, "disagree": 0}, "on_each_pair's_order": {"agree": 3, "disagree": 0}}, "all methods": {"on_each_member's_sign": {"agree": 3, "disagree": 0}, "on_each_pair's_order": {"agree": 3, "disagree": 0}}, "HSE06-D3(BJ) against r²SCAN+rVV10": {"on_each_member's_sign": {"agree": 3, "disagree": 0}, "on_each_pair's_order": {"agree": 3, "disagree": 0}, "mean_difference": 0.0833, "mean_absolute_difference_as_percent_of_the_mean_size": 3.8, "mean_absolute_difference_in_changes_between_members_as_percent_of_their_mean_size": 25.2}, "rev-vdW-DF2 against r²SCAN+rVV10": {"on_each_member's_sign": {"agree": 3, "disagree": 0}, "on_each_pair's_order": {"agree": 3, "disagree": 0}, "mean_difference": 0.36, "mean_absolute_difference_as_percent_of_the_mean_size": 11.6, "mean_absolute_difference_in_changes_between_members_as_percent_of_their_mean_size": 34.0}, "ωB97M-V against r²SCAN+rVV10": {"on_each_member's_sign": {"agree": 3, "disagree": 0}, "on_each_pair's_order": {"agree": 3, "disagree": 0}, "mean_difference": 0.153, "mean_absolute_difference_as_percent_of_the_mean_size": 7.3, "mean_absolute_difference_in_changes_between_members_as_percent_of_their_mean_size": 43.7}, "RPBE against r²SCAN+rVV10": {"on_each_member's_sign": {"agree": 3, "disagree": 0}, "on_each_pair's_order": {"agree": 3, "disagree": 0}, "mean_difference": 1.05, "mean_absolute_difference_as_percent_of_the_mean_size": 33.9, "mean_absolute_difference_in_changes_between_members_as_percent_of_their_mean_size": 44.7}}}]}